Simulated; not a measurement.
{"series": "Adsorption of the monoaminosilanes on bare CoSi₂(111), ending in a Si–Co–Si trilayer", "what_changes": "the amino group", "about": "These values are gathered from the members' own records, and the series may have further members that aren't given here. A pair of members is compared in the methods that have both. The methods disagree on it if two put it in opposite orders, each by more than any stated margin, and it's otherwise too close to tell if one is within that margin. Signs are counted likewise. A percentage is null where the mean size is within the margin. Agreement between methods doesn't show that they're right.", "quantities": [{"quantity": "adsorption energy, in eV", "methods_and_checks": ["Plane-wave PAW DFT, with one adsorbate in a periodic slab's cell. A learned potential proposed the poses, r²SCAN+rVV10 relaxed the best, and the other functionals took its lowest structure, which they relaxed again on metals and left as it was elsewhere, so another form may be lower in them. Each value is for the lowest structure found in which the adsorbate stays whole, counted from the clean slab and the free adsorbate, and is negative for binding. A member that reacted in every start, or in effect in its lowest structure, is missing. Reactions weren't searched for and no barrier was calculated, so a member with no remark on a lower product may be only metastable too. Members can also differ in their cell, as each one's coverage shows, and unlike surfaces in their slab's thickness and in how fully they're ended."], "members": [{"member": "SiH3(NMe2)", "note": "0.9 per nm²; N bonded to the surface's Si at 2.01 Å; the search also met a lower product of a reaction, at -2.77 eV in r²SCAN+rVV10; its class is unchecked against measurements", "r²SCAN+rVV10": -1.19, "rev-vdW-DF2": -1.02, "vdW-DF2": -0.54}, {"member": "SiH3(NEt2)", "note": "0.9 per nm²; N bonded to the surface's Si at 2.06 Å; the search also met a lower product of a reaction, at -2.80 eV in r²SCAN+rVV10; its class is unchecked against measurements", "r²SCAN+rVV10": -1.08, "rev-vdW-DF2": -0.93, "vdW-DF2": -0.55}, {"member": "SiH3(NiPr2)", "note": "0.9 per nm²; H partly bonded to the surface's Si at 1.74 Å; the search also met a lower product of a reaction, at -2.14 eV in r²SCAN+rVV10; its class is unchecked against measurements", "r²SCAN+rVV10": -0.75, "rev-vdW-DF2": -0.63, "vdW-DF2": -0.49}, {"member": "SiH3(NSi2H6)", "note": "0.9 per nm²; N bonded to the surface's Si at 2.04 Å; the search also met a lower product of a reaction, at -3.82 eV in r²SCAN+rVV10; its class is unchecked against measurements", "r²SCAN+rVV10": -0.6, "rev-vdW-DF2": -0.54, "vdW-DF2": -0.48}], "agreement": {"margin": 0.05, "all methods": {"on_each_member's_sign": {"agree": 4, "disagree": 0}, "on_each_pair's_order": {"agree": 3, "disagree": 0, "too_close_to_tell": 3}}, "rev-vdW-DF2 against r²SCAN+rVV10": {"on_each_member's_sign": {"agree": 4, "disagree": 0}, "on_each_pair's_order": {"agree": 6, "disagree": 0}, "mean_difference": 0.125, "mean_absolute_difference_as_percent_of_the_mean_size": 13.8, "mean_absolute_difference_in_changes_between_members_as_percent_of_their_mean_size": 17.1}, "vdW-DF2 against r²SCAN+rVV10": {"on_each_member's_sign": {"agree": 4, "disagree": 0}, "on_each_pair's_order": {"agree": 3, "disagree": 0, "too_close_to_tell": 3}, "mean_difference": 0.39, "mean_absolute_difference_as_percent_of_the_mean_size": 43.1, "mean_absolute_difference_in_changes_between_members_as_percent_of_their_mean_size": 88.6}}}]}